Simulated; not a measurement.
{"property": "nucleation of a metal on a surface: a small cluster, flat against heaped", "metal": "Ir", "atoms": 3, "substrate": "Ir(111)", "series": ["Ir clusters on Ir(111), by the number of atoms", "Clusters of 3 atoms on Ir(111), by the metal", "Clusters of 3 Ir atoms, by the substrate"], "slab": "The slab was cut from the bulk crystal, and its lowest 32 atoms are held. Its cell has 64 atoms.", "method": "Plane-wave PAW DFT, with a dipole correction, a 3×3 k-mesh and 0.15 eV of Gaussian smearing, from which the energies are extrapolated to none. r²SCAN+rVV10 (cutoff 570 eV) chose the structures. RPBE (420 eV) and PBEsol (420 eV) relaxed those again wherever they give a value, with no wider search. Each of these has its own lattice constant. In the DFT code each final energy had a search for lower electronic states with collinear spins, which doesn't try every magnetic order. There is no spin–orbit, zero-point or thermal term, and no vibrations were calculated. The free atom is in each method's lowest state, which needn't be the real atom's.", "search": "The learned potentials PET-MAD-S v1.6.0 and PET-OMat-S v1.0.0 (with D3) relaxed 200 random, grown and altered starts, and any that split or came within 4.3 Å of its periodic image was dropped. r²SCAN+rVV10 at 450 eV on a 2×2 k-mesh shifted off Γ began to relax 10 of their low structures, and went on with 5, of which 3 had the full settings. A potential also chose some of the relaxations' steps, but every structure here ends on DFT's own forces (at most 0.06 eV/Å, or 0.08 in the other relaxed methods).", "definitions": "A cluster is heaped if an atom sits on top of others, or stands over 1.2 Å above one and clearly further from the slab, so an upright one counts. Any other is called flat, and can be tilted, puckered or even three-dimensional. Either may be a saddle. One under which a bond of the slab has parted counts apart, as reacted. Reactions, alloying and defects weren't searched for. But for their difference, the energies are of the lower of flat and heaped, and a positive binding is a gain.", "known_errors": "This method missed our own marks against measurements. In r²SCAN+rVV10, dimers' binding on metals had a median error of 47% (0.09 eV; always guessing the measured median gives 34%), too strong in 6 of 14, with the right sign in 10 of 11 changes over 0.1 eV. Lone atoms' binding, nearly all on metals, had a median error of 26% (0.53 eV; always guessing the measured median gives 15%), too strong in 21 of 26, with the right sign in 48 of 62 changes over 0.1 eV. Whether the flat cluster of six is the lower gave the observed wetting in 50 of 59 pairs, and wrongly said 'wets' in 9 and 'does not wet' in 0, while guessing that metals alone are wetted gets 50. No nitride, silica or passivated face was among these. A search of twice the effort from another seed, on 25 random pairs of this sort, ended over 0.1 eV lower for 8 of 129 structures and as much higher for 1 (by at most 1.2 eV, or 11% of that one's binding against free atoms). It found 6 forms that the first hadn't, and missed 3. With a denser mesh (and a metal one layer thicker) or a wider sheet, the binding per atom of 12 clusters of four against free atoms moved by at most 0.09 eV (2%). Heaped less flat moved by at most 0.11 eV (10% of its mean size), but for one case whose new search missed the lowest heap, by 2.0 eV.", "energies_eV": {"heaped less flat, for the whole cluster (positive if flat is lower)": {"r²SCAN+rVV10": 1.42, "RPBE": 1.14, "PBEsol": 1.48}, "binding per atom, against lone adatoms": {"r²SCAN+rVV10": 0.65, "RPBE": 0.58, "PBEsol": 0.69}, "binding of the last atom, against a lone adatom": {"r²SCAN+rVV10": 1.19, "RPBE": 1.06, "PBEsol": 1.22}, "energy per atom over the bulk metal": {"r²SCAN+rVV10": 1.51, "RPBE": 1.23, "PBEsol": 1.55}, "binding per atom, against free atoms": {"r²SCAN+rVV10": 6.07, "RPBE": 5.3, "PBEsol": 6.83}}, "agreement_on_the_sign": {"heaped less flat, for the whole cluster (positive if flat is lower)": "all 3 methods agree", "binding per atom, against lone adatoms": "all 3 methods agree"}, "structures_in_r²SCAN+rVV10": {"surface_cell_ang": [[10.84, 0.0], [5.42, 9.39]], "flat": {"shape": "a line", "raised_atoms": 0, "distances_between_neighbours_ang": [2.46, 2.46], "each_atom's_nearest_in_the_slab_ang": ["Ir 2.44, Ir 2.53, Ir 2.76", "Ir 2.46, Ir 2.61, Ir 2.61", "Ir 2.44, Ir 2.53, Ir 2.76"], "heights_over_the_clean_slab's_highest_atom_but_H_ang": [2.06, 2.0, 2.06], "largest_move_of_a_slab_atom_but_H_ang": 0.12, "bader_charge_e": -0.21, "atoms'_Hirshfeld_moments_muB": [0.0, 0.0, 0.0], "moment_of_the_cell_muB": 0.0, "work_function_eV": 4.84, "binding_within_the_cluster_lifted_off_and_frozen_eV": 6.89, "binding_of_that_frozen_cluster_to_the_slab_eV": 11.32, "distance_to_its_periodic_image_ang": 5.9, "atoms_from_its_middle_ang": ["Ir -2.46 0.01 0.02", "Ir 0.00 -0.03 -0.04", "Ir 2.46 0.01 0.02"], "nearest_slab_atoms_ang": ["Ir 2.73 1.43 -1.95", "Ir -2.73 1.43 -1.94", "Ir 0.00 1.44 -2.01", "Ir -1.38 -1.07 -2.00", "Ir 1.38 -1.07 -2.00", "Ir 4.06 -0.99 -1.98", "Ir -4.07 -0.99 -1.98"]}, "heaped": {"shape": "planar", "raised_atoms": 1, "distances_between_neighbours_ang": [2.31, 2.32], "each_atom's_nearest_in_the_slab_ang": ["Ir 3.42", "Ir 2.47, Ir 2.47, Ir 2.60", "Ir 2.46, Ir 2.46, Ir 2.51"], "heights_over_the_clean_slab's_highest_atom_but_H_ang": [3.49, 2.0, 1.9], "largest_move_of_a_slab_atom_but_H_ang": 0.15, "bader_charge_e": -0.05, "atoms'_Hirshfeld_moments_muB": [0.8, 0.2, 0.2], "moment_of_the_cell_muB": 1.4, "work_function_eV": 5.07, "binding_within_the_cluster_lifted_off_and_frozen_eV": 7.46, "binding_of_that_frozen_cluster_to_the_slab_eV": 9.33, "distance_to_its_periodic_image_ang": 8.0, "atoms_from_its_middle_ang": ["Ir 0.03 -0.01 1.03", "Ir -1.51 0.87 -0.46", "Ir 1.49 -0.86 -0.56"], "nearest_slab_atoms_ang": ["Ir 1.41 -2.51 -2.39", "Ir 2.87 0.03 -2.39", "Ir -2.70 -0.11 -2.39", "Ir -1.26 2.40 -2.39", "Ir -0.01 0.00 -2.39"]}}, "lone_adatom": {"binding_against_the_free_atom_eV": {"r²SCAN+rVV10": 5.42, "RPBE": 4.72, "PBEsol": 6.13}, "in_r²SCAN+rVV10": {"each_atom's_nearest_in_the_slab_ang": ["Ir 2.44, Ir 2.44, Ir 2.44"], "heights_over_the_clean_slab's_highest_atom_but_H_ang": [1.83], "largest_move_of_a_slab_atom_but_H_ang": 0.15, "bader_charge_e": -0.06, "atoms'_Hirshfeld_moments_muB": [0.9], "moment_of_the_cell_muB": 1.5, "work_function_eV": 5.1}}, "free_atom's_unpaired_electrons": {"r²SCAN+rVV10": 3.0, "RPBE": 3.0, "PBEsol": 3.0}, "bulk_metal_cohesive_energy_eV": {"r²SCAN+rVV10": 7.58, "RPBE": 6.53, "PBEsol": 8.38}, "clean_slab_in_r²SCAN+rVV10": {"work_function_eV": 5.57}, "other_runs": "Those of the lone adatom, the clean slab and the other references are in this pair's record of two atoms, and each smaller cluster's in its own.", "run_times": ["search for a cluster's structures on the learned potential PET-MAD-S v1.6.0 (67 atoms): 357 s on 8 vCPUs (AMD EPYC).", "search for a cluster's structures on the learned potential PET-OMat-S v1.0.0 (67 atoms): 267 s on 8 vCPUs (AMD EPYC).", "r²SCAN+rVV10 points of a first look at a cluster (first steps chosen on PET-MAD-S v1.6.0, corrected to them), in the DFT code, 5 runs (67 atoms): 270 to 633 s each on 8 vCPUs (AMD EPYC, Intel Xeon).", "r²SCAN+rVV10 points of a first look at a cluster (first steps chosen on PET-OMat-S v1.0.0, corrected to them), in the DFT code, 5 runs (67 atoms): 324 to 560 s each on 8 vCPUs (AMD EPYC, Intel Xeon).", "r²SCAN+rVV10 points that relax a cluster, with the search for lower states (first steps chosen on PET-OMat-S v1.0.0, corrected to them), in the DFT code (67 atoms): 1,248 s on 16 vCPUs (AMD EPYC).", "r²SCAN+rVV10 points that relax a cluster, with the search for lower states (first steps chosen on PET-MAD-S v1.6.0, corrected to them), in the DFT code, 2 runs (67 atoms): 990 to 1,250 s each on 16 vCPUs (AMD EPYC, Intel Xeon).", "RPBE points that relax a cluster, with the search for lower states (first steps chosen on PET-OMat-S v1.0.0, corrected to them), in the DFT code (67 atoms): 388 s on 16 vCPUs (Intel Xeon).", "PBEsol points that relax a cluster, with the search for lower states (first steps chosen on PET-OMat-S v1.0.0, corrected to them), in the DFT code (67 atoms): 261 s on 16 vCPUs (Intel Xeon).", "r²SCAN+rVV10 single points of a cluster lifted off its slab, with the search for lower states, in the DFT code, 2 runs (3 atoms): 402 to 989 s each on 8 vCPUs (AMD EPYC, Intel Xeon).", "RPBE points that relax a cluster, with the search for lower states (first steps chosen on PET-MAD-S v1.6.0, corrected to them), in the DFT code (67 atoms): 312 s on 16 vCPUs (AMD EPYC).", "PBEsol points that relax a cluster, with the search for lower states (first steps chosen on PET-MAD-S v1.6.0, corrected to them), in the DFT code (67 atoms): 736 s on 16 vCPUs (Intel Xeon)."]}